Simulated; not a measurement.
{"property": "how strain changes a point defect's energies", "host": "orthorhombic Si2N2O", "formula": "Si2N2O", "defect": "Al on a site of Si paired with N on a site of O", "symbol": "Al_Si–N_O", "method": "Plane-wave PAW DFT, in a supercell of 160 sites with one k-point away from Γ, Gaussian smearing of 0.01 eV and no symmetry, at 0 K and without vibrations, dispersion or spin–orbit coupling. Each charge starts from its own lowest site, structure and spin, which a search of many sites, rebonded shapes and random moves had found in r²SCAN and HSE06, without strain and with an older build. HSE06 relaxed the atoms to 0.005 eV/Å without strain, and to 0.01 at each strain of the series. DD-r²SCAN and r²SCAN each moved the atoms again, without strain. Each method has its own lattice and elastic constants, and its cutoff's middle is 510 eV in HSE06, 570 eV in DD-r²SCAN and 570 eV in r²SCAN. DD-r²SCAN is a dielectric-dependent global hybrid on r²SCAN, whose 31.1% of exact exchange is the inverse of r²SCAN's optical permittivity. Each relaxed cell was searched for lower electronic states, with an open shell's net spin held. A strained one starts from the unstrained structure and magnetic order, so another form may come lower under strain. Dipoles come from the stress less the perfect supercell's, averaged over the defect's own symmetry. Charged formation energies have Kumagai and Oba's correction, with r²SCAN's static permittivity and its slope in the strain. Their dipoles take the band edge's own slope, in place of the program's estimated offset.", "known_error": "Against measurements, and as a share of their mean size, HSE06 missed the volumes of 12 dopants in Si, Ge, GaAs and diamond by 20% on average, the pressure shifts of 16 levels in Si, Ge, GaAs and InP by 19%, and the traceless dipoles of 6 defects in Si and diamond by 26%, with every clear sign right. Most of those levels' shifts are largely the band's own. No other host was checked, and so no oxide or nitride.", "definitions": "Strain and stress are positive in tension. The conventional cell's a lies along x and its b in the plane of x and y, and tensors are listed as xx, yy, zz, yz, xz and xy. The elastic dipole is minus the formation energy's slope in the strain, with the atoms' chemical potentials fixed. The relaxation volume is that energy's slope in the pressure, where 1 Å³ is 6.24 meV/GPa. It's the crystal's change of volume at a fixed number of sites. An atom's listed neighbours are only its nearest, and may leave out bonds that are over about a tenth longer. A charged defect's values depend on where its electrons go, and have the Fermi level tied to the valence band's top unless they name the conduction band. Where a strain splits either edge, dipoles and slopes take its mean, while the series takes the highest valence state and the lowest conduction one. Under biaxial strain the crystal is a film on the named plane with a free face, and under uniaxial stress a bar along the named direction with free sides, both by linear elasticity. The values hold only for the printed form and its copies under the host's symmetry. Any form on an unlike site or along an unlike bond wasn't strained, though it can lie close in energy and have slopes of the other sign.", "notes": ["At the charge -1: In the search this pair lay above its separated parts at every Fermi level, so it isn't bound, and would last only while they can't move.", "At the charge -2: In the search this pair lay above its separated parts at every Fermi level, so it isn't bound, and would last only while they can't move.", "All the methods share a supercell and k-point that needn't have the host's symmetry. Where an unpaired electron has nearly equal orbitals to choose from, that can pick one or turn the dipole."], "host_crystal": {"space_group": "Cmc2_1", "a_b_c_Å": {"HSE06": [8.887, 5.506, 4.857], "DD-r²SCAN": [8.832, 5.474, 4.829], "r²SCAN": [8.885, 5.501, 4.856]}, "volume_per_atom_Å3": {"HSE06": 11.88, "DD-r²SCAN": 11.67, "r²SCAN": 11.87}, "bulk_modulus_GPa": {"HSE06": 143, "DD-r²SCAN": 147, "r²SCAN": 134}, "elastic_constants_in_HSE06_GPa": {"C11": 337, "C12": 91, "C13": 59, "C22": 260, "C23": 39, "C33": 337, "C44": 143, "C55": 64, "C66": 80}, "band_gap_eV": {"HSE06": 6.59, "DD-r²SCAN": 8.2, "r²SCAN": 5.63}, "gap_under_pressure_meV_per_GPa": {"HSE06": 57.8, "DD-r²SCAN": 63.2, "r²SCAN": 66.4}, "dipole_to_add_per_unit_charge_for_the_conduction_band_in_HSE06_eV": [11.1, 5.8, 9.1, 0.0, 0.0, 0.0]}, "states": [{"charge": 0, "net_spin_μB": 2, "structure_in_HSE06": {"point_group_within_0.04_Å": "1", "in_words": "One Al has 4 N at 1.78 to 1.89 Å, and lies 0.18 Å from a site of Si, which in the perfect crystal has 4 neighbours at a mean 1.70 Å. One N has 1 Si at 1.75 Å and 1 Al at 1.89 Å, and lies on a site of O, which in the perfect crystal has 2 neighbours at a mean 1.62 Å. The largest moments, in μB, are 1.49 on N.", "nearest_atoms_Å": ["N 0.92 0.16 -0.10", "Al -0.93 -0.14 0.09", "Si 2.64 -0.17 0.09", "N -1.80 1.18 -0.73", "N -1.14 -0.30 1.87", "N -1.13 -1.74 -0.70"]}, "Bader_charges_and_volumes_in_HSE06": "Al +2.51 e and 3.6 Å³; N -1.04 e and 18.7 Å³; the perfect host's N -2.39 e and 17.4 Å³; the perfect host's O -1.69 e and 17.7 Å³; the perfect host's Si +3.24 e and 3.0 Å³", "elastic_dipole_eV": {"HSE06": [9.2, 9.2, 9.3, -0.9, -0.1, -0.9], "DD-r²SCAN": [9.7, 9.3, 9.3, -1.0, -0.1, -0.9], "r²SCAN": [8.5, 8.4, 8.9, -0.9, 0.0, -0.9]}, "relaxation_volume_Å3": {"HSE06": 10.3, "DD-r²SCAN": 10.3, "r²SCAN": 10.3}, "slopes_of_the_formation_energy": {"meV_per_%_of_biaxial_strain": {"(0 0 1)": {"HSE06": -157, "DD-r²SCAN": -165, "r²SCAN": -148}}, "meV_per_%_of_strain_under_uniaxial_stress": {"[1 0 0]": {"HSE06": -49, "DD-r²SCAN": -54, "r²SCAN": -49}}}}, {"charge": -1, "net_spin_μB": 1, "structure_in_HSE06": {"point_group_within_0.04_Å": "1", "in_words": "One Al has 4 N at 1.80 to 1.84 Å, and lies on a site of Si, which in the perfect crystal has 4 neighbours at a mean 1.70 Å. One N has 1 Si at 1.67 Å and 1 Al at 1.80 Å, and lies 0.33 Å from a site of O, which in the perfect crystal has 2 neighbours at a mean 1.62 Å. The largest moments, in μB, are 0.75 on N.", "nearest_atoms_Å": ["N 0.85 0.14 -0.28", "Al -0.85 -0.12 0.26", "Si 2.41 -0.15 0.24", "N -1.90 1.15 -0.51", "N -1.20 -0.30 2.05", "N -1.21 -1.75 -0.51"]}, "Bader_charges_and_volumes_in_HSE06": "Al +2.51 e and 3.6 Å³; N -1.66 e and 20.6 Å³", "elastic_dipole_eV": {"HSE06": [13.2, 8.4, 9.2, -1.0, -0.3, -0.5], "DD-r²SCAN": [14.1, 8.6, 9.5, -1.0, -0.4, -0.6], "r²SCAN": [13.0, 8.6, 9.5, -1.0, -0.4, -0.6]}, "relaxation_volume_Å3": {"HSE06": 11.0, "DD-r²SCAN": 11.2, "r²SCAN": 12.1}, "relaxation_volume_with_the_Fermi_level_at_the_conduction_band_Å3": {"HSE06": 1.8, "DD-r²SCAN": 1.1, "r²SCAN": 1.4}, "slopes_of_the_formation_energy": {"meV_per_%_of_biaxial_strain": {"(0 0 1)": {"HSE06": -189, "DD-r²SCAN": -201, "r²SCAN": -193}}, "meV_per_%_of_strain_under_uniaxial_stress": {"[1 0 0]": {"HSE06": -91, "DD-r²SCAN": -100, "r²SCAN": -92}}}}, {"charge": -2, "net_spin_μB": 0, "structure_in_HSE06": {"point_group_within_0.1_Å": "1", "in_words": "One Al has 4 N at 1.73 to 1.88 Å, and lies on a site of Si, which in the perfect crystal has 4 neighbours at a mean 1.70 Å. One N has 1 Si at 1.59 Å and 1 Al at 1.73 Å, and lies 0.40 Å from a site of O, which in the perfect crystal has 2 neighbours at a mean 1.62 Å.", "nearest_atoms_Å": ["N 0.79 0.27 -0.24", "Al -0.79 -0.25 0.23", "Si 2.23 -0.25 0.20", "N -1.25 -0.48 2.02", "N -2.03 0.94 -0.51", "N -1.27 -1.91 -0.52"]}, "Bader_charges_and_volumes_in_HSE06": "Al +2.50 e and 3.6 Å³; N -2.32 e and 24.1 Å³", "elastic_dipole_eV": {"HSE06": [17.8, 5.9, 9.6, -1.3, -0.5, -0.1], "DD-r²SCAN": [19.1, 6.2, 9.9, -1.3, -0.5, -0.1], "r²SCAN": [18.1, 6.7, 10.2, -1.3, -0.5, -0.1]}, "relaxation_volume_Å3": {"HSE06": 11.4, "DD-r²SCAN": 11.7, "r²SCAN": 12.9}, "relaxation_volume_with_the_Fermi_level_at_the_conduction_band_Å3": {"HSE06": -7.2, "DD-r²SCAN": -8.6, "r²SCAN": -8.4}, "slopes_of_the_formation_energy": {"meV_per_%_of_biaxial_strain": {"(0 0 1)": {"HSE06": -209, "DD-r²SCAN": -227, "r²SCAN": -223}}, "meV_per_%_of_strain_under_uniaxial_stress": {"[1 0 0]": {"HSE06": -146, "DD-r²SCAN": -158, "r²SCAN": -148}}}}], "levels": [{"transition": "(0/-1)", "above_the_valence_band_eV": {"HSE06": 1.47, "DD-r²SCAN": 2.36, "r²SCAN": 0.89}, "growth_of_its_distance_from_the_valence_band_meV_per_GPa": {"HSE06": 5, "DD-r²SCAN": 6, "r²SCAN": 11}, "growth_of_its_distance_from_the_conduction_band_meV_per_GPa": {"HSE06": 53, "DD-r²SCAN": 57, "r²SCAN": 56}}, {"transition": "(-1/-2)", "above_the_valence_band_eV": {"HSE06": 3.51, "DD-r²SCAN": 4.55, "r²SCAN": 2.83}, "growth_of_its_distance_from_the_valence_band_meV_per_GPa": {"HSE06": 2, "DD-r²SCAN": 3, "r²SCAN": 5}, "growth_of_its_distance_from_the_conduction_band_meV_per_GPa": {"HSE06": 56, "DD-r²SCAN": 60, "r²SCAN": 61}}], "agreement_of_the_methods": "Each of the defect's volumes and slopes has 3 methods. Of the 15 that aren't close to zero, they agree on every sign, and their range is a median 9% of the largest size. They agree on the order of the charges' volumes.", "series_in_HSE06": {"hydrostatic_pressure": {"volume_change_%": [-1.5, 0.0, 1.5], "pressure_GPa": [2.08, 0.0, -2.21], "band_gap_eV": [6.716, 6.587, 6.467], "charge_0": {"change_in_formation_energy_meV": [132, 0, -144], "mean_distance_from_Al_to_its_4_nearest_N_Å": [1.811, 1.816, 1.823], "mean_distance_from_N_to_its_1_nearest_Si_Å": [1.749, 1.753, 1.758]}, "charge_-1": {"change_in_formation_energy_meV": [149, 0, -149], "mean_distance_from_Al_to_its_4_nearest_N_Å": [1.818, 1.822, 1.827], "mean_distance_from_N_to_its_1_nearest_Si_Å": [1.667, 1.668, 1.669]}, "charge_-2": {"change_in_formation_energy_meV": [156, 0, -149], "mean_distance_from_Al_to_its_4_nearest_N_Å": [1.833, 1.837, 1.841], "mean_distance_from_N_to_its_1_nearest_Si_Å": [1.595, 1.594, 1.593]}, "(0/-1)_above_the_valence_band_eV": [1.482, 1.465, 1.461], "(-1/-2)_above_the_valence_band_eV": [3.515, 3.509, 3.509]}, "biaxial_strain_on_(0 0 1)": {"strain_%": [-2.0, -1.0, 0.0, 1.0, 2.0], "stress_GPa": [-6.86, -3.59, 0.0, 3.87, 7.85], "volume_change_per_unit_strain": 1.71, "band_gap_eV": [6.892, 6.735, 6.587, 6.447, 6.306], "rise_of_the_valence_top_beyond_its_mean_slope_meV": [-27, -7, 0, -6, -22], "charge_0": {"change_in_formation_energy_meV": [264, 144, 0, -169, -358], "mean_distance_from_Al_to_its_4_nearest_N_Å": [1.807, 1.811, 1.816, 1.825, 1.834], "mean_distance_from_N_to_its_1_nearest_Si_Å": [1.739, 1.745, 1.753, 1.764, 1.775]}, "charge_-1": {"change_in_formation_energy_meV": [376, 189, 0, -191, -387], "mean_distance_from_Al_to_its_4_nearest_N_Å": [1.815, 1.818, 1.822, 1.828, 1.836], "mean_distance_from_N_to_its_1_nearest_Si_Å": [1.665, 1.666, 1.668, 1.671, 1.676]}, "charge_-2": {"change_in_formation_energy_meV": [449, 216, 0, -206, -414], "mean_distance_from_Al_to_its_4_nearest_N_Å": [1.832, 1.834, 1.837, 1.842, 1.848], "mean_distance_from_N_to_its_1_nearest_Si_Å": [1.596, 1.595, 1.594, 1.594, 1.594]}, "(0/-1)_above_the_valence_band_eV": [1.578, 1.51, 1.465, 1.443, 1.437], "(-1/-2)_above_the_valence_band_eV": [3.581, 3.536, 3.509, 3.494, 3.482]}, "uniaxial_stress_along_[1 0 0]": {"strain_%": [-1.0, 0.0, 1.0], "stress_GPa": [-2.97, 0.0, 3.0], "volume_change_per_unit_strain": 0.53, "band_gap_eV": [6.659, 6.587, 6.501], "charge_0": {"change_in_formation_energy_meV": [45, 0, -52], "mean_distance_from_Al_to_its_4_nearest_N_Å": [1.814, 1.816, 1.82], "mean_distance_from_N_to_its_1_nearest_Si_Å": [1.747, 1.753, 1.76]}, "charge_-1": {"change_in_formation_energy_meV": [87, 0, -95], "mean_distance_from_Al_to_its_4_nearest_N_Å": [1.82, 1.822, 1.824], "mean_distance_from_N_to_its_1_nearest_Si_Å": [1.666, 1.668, 1.671]}, "charge_-2": {"change_in_formation_energy_meV": [140, 0, -149], "mean_distance_from_Al_to_its_4_nearest_N_Å": [1.836, 1.837, 1.838], "mean_distance_from_N_to_its_1_nearest_Si_Å": [1.594, 1.594, 1.595]}, "(0/-1)_above_the_valence_band_eV": [1.508, 1.465, 1.423], "(-1/-2)_above_the_valence_band_eV": [3.562, 3.509, 3.455]}}, "run_times": ["HSE06 relaxation and search for lower states of the perfect supercell, in the DFT code (160 atoms): 24 s on one H200.", "HSE06 relaxation and search for lower states, in the DFT code, 3 runs (160 atoms): 25 to 31 s each on one H100.", "HSE06 relaxations and searches for lower states under strain of the perfect supercell, in the DFT code, 3 runs (160 atoms): 44 to 80 s each on one H200.", "HSE06 relaxations and searches for lower states under strain, in the DFT code, 3 runs (160 atoms): 148 to 206 s each on one H100.", "DD-r²SCAN relaxation and search for lower states of the perfect supercell, in the DFT code (160 atoms): 47 s on one H200.", "DD-r²SCAN relaxation and search for lower states, in the DFT code, 3 runs (160 atoms): 34 to 44 s each on one H100.", "r²SCAN relaxation and search for lower states of the perfect supercell, in the DFT code (160 atoms): 101 s on 8 vCPUs (AMD EPYC).", "r²SCAN relaxation and search for lower states, in the DFT code, 3 runs (160 atoms): 137 to 208 s each on 8 vCPUs (AMD EPYC 9755)."]}